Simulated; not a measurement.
{"interface": "coincidence interface of Si-terminated NiSi2(111) with O-terminated α-quartz SiO2(0001)", "series": ["Clean interfaces of Si-terminated NiSi2(111) with liners and caps", "Clean interfaces of conductors with O-terminated α-quartz SiO2(0001)"], "method": "Plane-wave PAW r²SCAN in our DFT code, at 0 K, with a smooth cutoff centred on 540 eV. The cell is a superlattice of 179 atoms and 88 Å², with no vacuum. The wire, NiSi2, has its own lattice, and its partner is strained to fit. The atoms and the period were relaxed with 3×3 k-points in the plane and 0.25 eV of Gaussian smearing. The works are from single points with 4×4 k-points and 0.2 eV, extrapolated to no smearing, each with a search for lower electronic states, magnetic ones included. The superlattice's k-points are staggered along z on purpose, for which our DFT code can warn of an asymmetric mesh. A parted cell has 13 Å of vacuum and a dipole correction, and was shaken and relaxed, with the atoms at the superlattice's second interface held. No reconstruction of a bare face was searched for. r²SCAN+rVV10, PBEsol and RPBE are single points on those structures, scaled to their own volumes of NiSi2.", "search": "The learned potentials PET-MAD-XS and PET-MAD proposed forms of a slab, in three independent searches. They made 128 relaxations and 192 short anneals, over translations of one crystal and over the number of NiSi2 formula units at the interface. DFT's low forms then had 12 anneals of 20 ps on another learned potential. The first three searches were then repeated from new seeds, and DFT's low forms had 48 more anneals, of 40 ps. The orientation and the partner's termination were chosen, and not searched. The interface was kept sharp, so mixing and reaction weren't tried. The wire's termination was chosen too, and it kept its formula, though a real interface may be richer in one of its elements. r²SCAN relaxed 42 of the forms. The lowest (on the finer mesh, where several were close), or a more symmetric one within 0.03 eV of it, was closed into the superlattice, whose second interface is as cut. That was relaxed again when shaken, and with the wire's unlike atoms exchanged as the potential proposed. That led to a lower form once, and the last is given.", "known_errors": "On the same structures of nine interfaces with small repeats and no magnetic metal, two of them with compound wires, VASP's r²SCAN (with rVV10 for one), on other k-points, gave works of separation within 0.05 J/m², and within 1.4%, of our DFT code's. In 12 interfaces with elemental wires that were drawn at random, and in five on SiO2, further anneals of twice the length, from another seed, found no form over 0.05 eV lower. No conductor's thickness was tested. A real liner is often amorphous, off its formula, oxidised or mixed with the wire, and a small cell has no widely spaced misfit dislocations.", "lab_check": "This sort missed its lab check, of works of adhesion. Differences between pairs were off by 1.35 J/m², or 143% of their measured size. Ours was the weakest of the one to three interfaces that we calculated for a pair. Those are at 0 K, and their bare faces can be far more reactive than real ones, while most measurements were made hot.", "doubts": ["Some of these results are doubtful; see the notes after them."], "works": {"about": "The work of adhesion parts the two materials, and leaves a perfect face of NiSi2, for which any atoms come from or go to its bulk. Where the interface had moved the partner's atoms far, its face was also relaxed as cut, and the lower one counts. The work of separation leaves each face with the atoms that it had at the interface, in the nearest minimum, which needn't be their lowest. The last work parts the wire itself, and leaves its 27 nearest atoms in the cell on the partner, in the nearest minimum.", "work_of_adhesion_J_m2": {"r²SCAN": 4.92, "r²SCAN+rVV10": 5.18, "PBEsol": 4.69, "RPBE": 4.09}, "work_of_separation_J_m2": {"r²SCAN": 5.64, "r²SCAN+rVV10": 5.9, "PBEsol": 5.27, "RPBE": 4.6}, "work_of_parting_within_the_wire_J_m2": {"r²SCAN": 2.64, "r²SCAN+rVV10": 3.1, "PBEsol": 2.81, "RPBE": 1.99}, "bonds_that_the_partners_bare_face_formed_in_r²SCAN_A": {"O-O": [1.45, 1.45]}, "weaker_cut_by_the_works_of_separation_and_of_parting": {"within the wire": ["r²SCAN", "r²SCAN+rVV10", "PBEsol", "RPBE"]}}, "r²SCAN": {"surface_cells_of_wire_and_partner": [7, 4], "angle_between_their_shortest_lattice_vectors_deg": 19.1, "wire_strain_percent": 0, "partner_principal_strains_percent": [2.4, 2.4], "wire_thickness_A": 16.6, "partner_thickness_A": 10.9, "wire_atoms_in_a_full_layer": 21, "wire_atoms_added_at_the_interface": 6, "wires_outer_layers": [{"atoms": 27, "spacing_from_the_partners_first_layer_A": 3.17}], "pairs_across_the_interface": {"Ni-O": {"shortest_A": 3.16}, "Ni-Si": {"shortest_A": 3.82}, "Si-O": {"shortest_A": 1.61, "within_2.12_A": {"pairs_per_nm2": 9.1, "mean_A": 1.64}}, "Si-Si": {"shortest_A": 3.04}}, "a_layer_of_the_wire": "It has 3 planes, over which its values are means. The outermost plane is 1.77 Å from the partner's first layer.", "layers": {"the wire's first layer": {"Ni": {"atoms": 8, "bader_charge_e": -0.82, "range_of_heights_A": 1.68}, "Si": {"atoms": 19, "bader_charge_e": 0.7, "range_of_heights_A": 3.83}}, "the partner's first layer": {"O": {"atoms": 4, "bader_charge_e": -1.69, "range_of_heights_A": 0.21}}, "the wire's middle": {"Ni": {"atoms": 7, "bader_charge_e": -1.02}, "Si": {"atoms": 14, "bader_charge_e": 0.52}}, "the partner's middle": {"O": {"atoms": 16, "bader_charge_e": -1.68}, "Si": {"atoms": 4, "bader_charge_e": 3.37}}}, "work_functions_of_the_bare_faces_eV": {"wire": 4.61}, "sum_of_the_sizes_of_the_atoms_moments_muB": {"joined": 0.0, "parted between the materials": 3.8, "parted within the wire": 0.0}, "with_more_or_fewer_of_the_wires_atoms": {"about": "These are on the relaxations' mesh, with atoms taken from or given to bulk NiSi2. The search's slabs have only about 8 Å of the wire, with a free face, and could slide and rebuild. They're from before the exchanges, which were tried only on the chosen form. Their silica's far side is bare and held as cut. "}}, "structure": {"about": "The superlattice's repeat, relaxed in r²SCAN, in Å. The interface is at z = 13.76, with the wire below it, and x is the wire's [-101].", "cell": [[9.52, 3.298, 0.0], [-7.616, 6.596, 0.0], [-0.195, -0.336, 27.53]], "atoms": ["Si -1.549 8.127 0.723", "Si 4.199 4.813 0.845", "Si 0.423 4.879 0.848", "Si 2.298 1.585 0.860", "Si 2.289 8.173 0.896", "Si -1.510 1.576 0.926", "Si -3.374 4.895 0.965", "Ni 6.104 3.723 1.636", "Ni 4.212 7.031 1.636", "Ni 0.368 7.081 1.673", "Ni 0.394 0.483 1.697", "Ni -3.421 7.085 1.711", "Ni -1.470 3.772 1.717", "Ni 2.305 3.771 1.725", "Si 6.122 5.944 2.393", "Si 2.284 5.978 2.397", "Si -5.324 5.954 2.400", "Si 0.391 9.265 2.408", "Si -1.506 5.982 2.430", "Si 4.204 2.666 2.431", "Si 0.413 2.668 2.446", "Si 6.101 3.764 3.957", "Si 4.203 7.055 3.965", "Si 0.396 7.075 3.979", "Si -3.412 7.062 4.002", "Si 0.391 0.471 4.007", "Si -1.491 3.778 4.014", "Si 2.311 3.762 4.015", "Ni 6.108 5.967 4.729", "Ni 2.298 5.980 4.738", "Ni -5.319 5.942 4.742", "Ni 0.382 9.272 4.745", "Ni -1.498 5.978 4.768", "Ni 4.218 2.660 4.770", "Ni 0.405 2.668 4.785", "Si 4.202 4.875 5.483", "Si 2.294 8.166 5.516", "Si -3.409 4.863 5.521", "Si 2.311 1.529 5.523", "Si -1.531 1.583 5.524", "Si 0.423 4.886 5.535", "Si -1.501 8.164 5.548", "Si 0.369 9.282 7.081", "Si 4.211 2.612 7.091", "Si -1.458 5.989 7.099", "Si 0.405 2.659 7.101", "Si 6.017 6.022 7.147", "Si 2.397 6.026 7.153", "Si -5.311 5.836 7.170", "Ni 4.202 4.763 7.738", "Ni 2.213 8.209 7.787", "Ni -3.313 4.917 7.799", "Ni 2.303 1.513 7.804", "Ni -1.535 1.589 7.811", "Ni 0.445 4.881 7.826", "Ni -1.493 8.160 7.882", "Si -1.485 3.777 8.551", "Si 2.320 3.735 8.556", "Si 0.377 0.461 8.577", "Si 6.091 3.775 8.592", "Si -3.397 7.052 8.625", "Si 0.420 7.077 8.647", "Ni 4.200 7.060 8.831", "Si 4.174 5.048 10.048", "Si 2.343 1.546 10.145", "Si -1.507 1.498 10.147", "Si 2.475 8.091 10.162", "Si -3.523 4.746 10.167", "Si 0.383 4.899 10.171", "Si -1.481 8.190 10.282", "Ni -1.501 3.718 10.783", "Ni 2.291 3.795 10.797", "Ni 0.449 0.444 10.828", "Ni 6.016 3.823 10.844", "Ni -3.380 6.988 10.895", "Ni 0.469 7.135 10.919", "Ni 4.254 7.086 11.432", "Si 0.438 2.645 11.564", "Si 4.142 2.586 11.572", "Si -1.425 5.949 11.638", "Si -5.310 6.012 11.689", "Si 2.211 5.932 11.690", "Si 7.990 2.781 11.729", "Si 6.201 5.933 11.742", "Ni 4.060 4.795 12.464", "Si -1.352 3.029 13.088", "Si 4.053 6.689 13.678", "Si 8.065 4.033 13.789", "Si -0.954 5.229 13.858", "Si 3.733 3.082 13.876", "O 2.886 7.553 14.456", "O 0.532 5.073 14.556", "O -0.167 0.109 14.583", "O 2.261 3.006 14.597", "O 4.657 2.010 14.694", "O 5.282 6.580 14.768", "O -1.816 6.173 14.841", "O 6.820 4.238 14.861", "Si 2.162 8.665 15.400", "Si 1.326 3.993 15.489", "Si -2.607 7.333 15.634", "Si 6.054 5.446 15.653", "O 0.795 8.071 16.027", "O -3.936 6.618 16.180", "O 0.268 3.054 16.291", "O -2.376 3.008 16.480", "O 2.292 4.818 16.500", "O 4.957 4.686 16.560", "O -6.387 5.805 16.604", "O -1.700 7.869 16.853", "Si -4.982 6.153 17.306", "Si -1.002 3.201 17.306", "Si -0.181 8.173 17.314", "Si 3.604 4.644 17.447", "O -0.883 4.681 17.932", "O 7.476 3.031 18.017", "O -4.483 4.827 18.103", "O 3.528 3.210 18.173", "O 2.425 0.779 18.332", "O 0.282 7.042 18.367", "O -1.006 2.104 18.481", "O 3.661 5.856 18.496", "Si -0.323 5.712 19.050", "Si 2.998 2.039 19.155", "Si 7.895 4.079 19.178", "Si 4.297 7.168 19.191", "O 3.089 8.004 19.834", "O 0.894 5.069 19.907", "O -1.603 6.118 19.935", "O 1.742 2.581 20.006", "O 4.249 1.567 20.063", "O -0.458 0.178 20.089", "O 6.598 4.421 20.100", "O -4.164 3.407 20.319", "Si 2.313 8.966 20.858", "Si 1.113 3.783 20.875", "Si -2.468 7.090 20.879", "Si 5.883 5.426 21.162", "O -0.366 3.482 21.441", "O -3.474 6.088 21.677", "O 1.289 8.025 21.680", "O -6.119 6.470 21.746", "O -1.424 7.955 21.779", "O 4.618 4.757 21.929", "O 2.132 4.003 22.098", "O -2.603 2.560 22.316", "Si -0.022 7.899 22.603", "Si -4.753 6.442 22.610", "Si -1.244 3.285 22.786", "Si 3.394 4.510 22.949", "O 3.270 1.289 23.214", "O 0.032 6.485 23.381", "O -1.680 4.636 23.582", "O 7.643 2.522 23.679", "O -0.311 2.350 23.738", "O 2.839 5.800 23.769", "O -5.038 5.407 23.823", "O 3.867 3.497 24.172", "Si -0.934 5.776 24.534", "Si 3.783 1.877 24.675", "Si 2.154 5.787 25.291", "Si 0.150 8.963 25.319", "Si 0.150 2.378 25.323", "Si -5.512 5.615 25.396", "Si 5.957 5.669 25.535", "Ni -1.815 7.686 25.906", "Ni 0.282 4.607 26.116", "Ni 2.075 1.288 26.141", "Ni 4.016 4.518 26.146", "Ni 2.062 7.893 26.200", "Ni -1.741 1.216 26.251", "Ni -3.650 4.499 26.314", "Si 5.871 3.309 26.742", "Si 0.188 0.184 26.756", "Si 3.953 6.721 26.774", "Si 0.157 6.785 26.802", "Si -1.652 3.479 26.819", "Si -3.659 6.703 26.821", "Si 2.116 3.443 26.841"]}, "notes_on_the_results": {"doubts": ["The searches didn't all end on one form, so a lower one may have been missed.", "Every layer of the partner has left its own lattice, by 0.22 Å or more, so the values are for that distorted crystal.", "The bare, oxygen-rich face pairs its oxygens in ways that differ from case to case, and the lowest wasn't searched for, so its works may be high."]}, "run_times": ["search for the interface's forms with the learned potentials PET-MAD-XS and PET-MAD, 6 runs (131 atoms): 899 to 1,665 s each on 16 vCPUs (AMD EPYC, Intel Xeon).", "r²SCAN relaxation of a bulk crystal, in our DFT code, 2 runs (9 to 12 atoms): 10 to 12 s each on 8 vCPUs (AMD EPYC).", "r²SCAN relaxation, in our DFT code, 42 runs (128 to 179 atoms): 10 to 59 s each on one H200.", "anneals by molecular dynamics, and relaxations with a learned potential, and not DFT, 9 runs (131 to 137 atoms): 383 to 746 s each on one shared H100.", "r²SCAN relaxation, in our DFT code, 2 runs (131 atoms): 169 to 277 s each on 16 vCPUs (AMD EPYC).", "r²SCAN relaxation, in our DFT code, 17 runs (131 to 179 atoms): 13 to 35 s each on one H100.", "r²SCAN single point, in our DFT code, 5 runs (131 to 173 atoms): 12 to 119 s each on one H200.", "search for the second interface's translation with the learned potential PET-MAD (179 atoms): 285 s on 8 vCPUs (AMD EPYC).", "search for rearranged first layers with the learned potential PET-MAD, 2 runs (179 atoms): 625 to 665 s each on 16 vCPUs (AMD EPYC, Intel Xeon).", "search for exchanges of unlike atoms with the learned potential PET-MAD, 2 runs (179 atoms): 236 to 505 s each on 16 vCPUs (AMD EPYC, Intel Xeon).", "r²SCAN relaxation, in our DFT code, 4 runs (173 to 179 atoms): 111 to 2,373 s each on 32 vCPUs (AMD EPYC, Intel Xeon).", "r²SCAN single point, in our DFT code, 13 runs (173 to 179 atoms): 11 to 124 s each on one H100.", "r²SCAN+rVV10 relaxation of a bulk crystal, in our DFT code (12 atoms): 16 s on 8 vCPUs (AMD EPYC).", "r²SCAN+rVV10 single point, in our DFT code, 5 runs (173 to 179 atoms): 45 to 91 s each on one H100.", "PBEsol relaxation of a bulk crystal, in our DFT code (12 atoms): 15 s on 8 vCPUs (AMD EPYC).", "PBEsol single point, in our DFT code, 6 runs (173 to 179 atoms): 29 to 67 s each on one H100.", "RPBE relaxation of a bulk crystal, in our DFT code (12 atoms): 16 s on 8 vCPUs (AMD EPYC).", "RPBE single point, in our DFT code, 6 runs (173 to 179 atoms): 31 to 78 s each on one H100.", "r²SCAN+rVV10 single point, in our DFT code, 2 runs (173 atoms): 56 to 124 s each on one H200.", "PBEsol single point, in our DFT code (173 atoms): 28 s on one H200.", "RPBE single point, in our DFT code (173 atoms): 32 s on one H200."]}